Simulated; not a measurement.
{"material": "amorphous Ge₃₁Te₄₁.₄Se₂₇.₆", "family": "chalcogenide glasses", "design": {"Ge": 31, "As": 0, "Sb": 0, "Si": 0, "Ga": 0, "chalcogens": {"Te": 60, "Se": 40}}, "nominal_atomic_percent": {"Ge": 31, "Te": 41.4, "Se": 27.6}, "method": "One small cell of this glass, which a learned potential quenched from the melt. r²SCAN-D3 in the DFT code relaxed the atoms without spin, in a cell whose volume the potential had set, and HSE06 was run on the result. A gap lies between a cell's highest filled and lowest empty levels at Γ. The gap without tail states leaves about four orbitals per hundred atoms out of each band. The formation energy is from the elements' crystals, with no correction. The quench is many orders of magnitude faster than any real melt's, and the glass has no hydrogen or pores, so a deposited film may be denser or lighter. This composition may crystallise or unmix when it is really melted. In tests r²SCAN-D3 lowered the potential's resting cells by 20 to 75 meV/atom, so the potential's structures are approximate.", "check_against_measurements": "None of these values has been checked against measurements.", "atoms_in_the_cell": {"Ge": 25, "Se": 22, "Te": 33}, "shows_crystalline_order": false, "formation_energy_ev_per_atom": -0.031, "r2scan_gap_ev": 0.53, "r2scan_gap_without_tail_states_ev": 0.992, "hse06_gap_ev": 0.822, "hse06_gap_without_tail_states_ev": 1.354, "relaxation": {"converged": true, "steps": 13, "energy_change_ev": -2.167, "largest_force_left_ev_per_angstrom": 0.057}, "structure_from_the_learned_potential": {"cubic_cell_side_angstrom": 13.887, "positions_angstrom": {"Ge": [[3.683, 4.002, 3.662], [8.825, 2.132, 10.549], [13.363, 9.136, 10.088], [10.506, 5.244, 3.5], [11.059, 9.457, 6.98], [9.913, 8.418, 3.301], [0.722, 9.704, 6.861], [8.651, 13.616, 9.724], [4.655, 11.656, 13.741], [10.658, 13.527, 12.601], [6.257, 1.754, 10.998], [11.731, 0.289, 1.947], [13.324, 6.677, 10.963], [5.694, 0.691, 13.17], [4.231, 8.775, 2.409], [6.301, 6.573, 3.96], [11.866, 2.692, 1.199], [4.354, 2.86, 9.818], [1.925, 4.852, 10.586], [7.438, 0.077, 6.325], [2.13, 7.069, 4.647], [8.617, 4.621, 11.161], [9.594, 7.828, 9.189], [3.619, 10.674, 10.104], [0.95, 1.635, 3.6]], "Se": [[0.064, 5.176, 9.177], [12.73, 10.88, 8.002], [2.234, 4.807, 5.357], [4.279, 9.818, 12.257], [0.085, 7.735, 5.679], [6.851, 12.555, 13.763], [4.088, 11.142, 2.136], [3.329, 1.641, 3.52], [9.361, 13.199, 7.487], [1.303, 6.203, 12.428], [9.816, 11.973, 11.028], [9.212, 1.522, 12.863], [9.77, 3.693, 1.833], [8.927, 9.744, 7.974], [2.305, 2.556, 11.05], [6.846, 2.217, 7.291], [6.294, 13.384, 10.0], [11.517, 7.258, 7.886], [5.943, 4.258, 4.361], [10.523, 12.444, 0.817], [11.549, 7.018, 2.284], [3.455, 13.652, 13.185]], "Te": [[0.096, 10.815, 12.067], [0.467, 9.947, 2.238], [6.101, 2.609, 1.003], [4.215, 5.458, 9.566], [13.108, 0.354, 12.089], [12.523, 3.029, 12.541], [5.671, 10.505, 8.442], [7.771, 6.005, 9.108], [6.39, 7.443, 1.348], [8.084, 0.466, 3.821], [0.018, 3.809, 2.422], [3.53, 5.014, 1.283], [4.505, 8.298, 5.105], [10.757, 0.342, 4.366], [9.872, 3.36, 6.822], [0.315, 13.413, 2.187], [4.293, 1.944, 7.382], [2.03, 8.774, 9.03], [10.136, 8.581, 11.623], [6.427, 4.422, 12.758], [8.735, 6.754, 5.039], [12.071, 4.163, 5.319], [1.747, 11.349, 5.124], [12.794, 9.199, 0.066], [1.903, 7.367, 1.935], [11.125, 10.344, 4.531], [2.422, 12.962, 10.116], [1.788, 13.294, 7.165], [0.078, 1.401, 6.075], [10.957, 5.948, 12.183], [8.269, 9.516, 1.598], [5.485, 12.203, 6.261], [11.098, 2.796, 9.203]]}}, "structure_relaxed_by_dft": {"cubic_cell_side_angstrom": 13.887, "positions_angstrom": {"Ge": [[3.766, 4.14, 3.718], [8.981, 2.035, 10.634], [12.976, 9.384, 10.141], [10.773, 4.979, 3.578], [10.903, 9.516, 6.909], [9.811, 8.14, 3.263], [0.631, 9.811, 6.766], [8.67, 13.592, 9.704], [4.701, 11.809, 13.615], [10.83, 13.399, 12.597], [6.352, 1.82, 10.874], [11.934, 0.234, 2.059], [13.338, 6.902, 11.084], [5.793, 0.848, 13.142], [4.126, 8.706, 2.354], [6.395, 6.709, 3.939], [12.039, 2.59, 1.183], [4.447, 2.99, 9.735], [1.968, 4.98, 10.623], [7.437, 13.774, 6.318], [1.965, 7.205, 4.626], [8.756, 4.521, 11.378], [9.534, 7.751, 9.195], [3.439, 11.08, 9.933], [1.041, 1.675, 3.737]], "Se": [[0.012, 5.326, 9.336], [12.625, 11.117, 7.471], [2.164, 4.932, 5.295], [4.116, 10.089, 12.05], [13.887, 7.679, 5.903], [6.915, 12.656, 13.6], [4.223, 11.058, 1.989], [3.433, 1.772, 3.649], [9.412, 13.123, 7.481], [1.302, 6.28, 12.506], [10.044, 11.962, 10.87], [9.352, 1.329, 12.912], [9.941, 3.569, 1.859], [8.883, 9.792, 8.158], [2.418, 2.668, 11.006], [6.782, 2.135, 6.988], [6.307, 13.496, 9.842], [11.378, 7.293, 7.699], [5.988, 4.421, 4.469], [10.739, 12.43, 0.899], [11.822, 6.917, 2.688], [3.553, 13.862, 13.497]], "Te": [[0.013, 10.819, 12.257], [13.835, 9.948, 2.4], [6.517, 2.706, 0.95], [4.242, 5.631, 9.589], [13.257, 0.247, 12.134], [12.806, 3.022, 12.598], [5.46, 10.4, 8.366], [7.829, 5.818, 9.265], [5.934, 6.997, 1.18], [8.117, 0.064, 3.779], [0.044, 3.829, 2.556], [3.459, 5.156, 1.361], [4.384, 8.282, 5.049], [10.846, 0.381, 4.423], [9.909, 3.302, 6.905], [0.562, 13.497, 2.251], [4.265, 1.986, 7.334], [1.747, 9.082, 9.116], [9.909, 8.499, 11.663], [6.353, 4.485, 12.748], [8.91, 6.32, 4.976], [12.238, 3.984, 5.5], [1.876, 11.071, 4.905], [12.51, 9.131, 0.069], [1.59, 7.656, 1.955], [10.411, 10.321, 4.49], [2.448, 13.393, 10.011], [1.795, 13.134, 6.928], [13.831, 1.239, 6.13], [10.91, 5.985, 12.374], [8.34, 8.839, 1.284], [5.537, 11.951, 6.136], [11.206, 2.94, 9.322]]}}, "run_times": ["a learned potential's quench at 0.5 K/ps in LAMMPS, 4 melts to a run, 4 runs (399 to 401 atoms): 5,145 to 5,201 s each on 4 vCPUs (AMD EPYC).", "a learned potential's quench of 6 small cells in LAMMPS (80 atoms): 275 s on 4 vCPUs (AMD EPYC).", "r²SCAN-D3 relaxation, 6 runs (79 to 80 atoms): 273 to 1,057 s each on 16 vCPUs (AMD EPYC, Intel Xeon).", "r²SCAN-D3 single point, 6 runs (79 to 80 atoms): 9 to 28 s each on 16 vCPUs (AMD EPYC, Intel Xeon).", "HSE06 single point, 6 runs (79 to 80 atoms): 30 to 86 s each on 16 vCPUs (AMD EPYC, Intel Xeon)."]}